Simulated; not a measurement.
{"material": "P-3m1 Sb₂Te(0001) on I4/mmm La₂O₂Te(102)", "family": "metals on semiconductors and insulators", "design": {"substrate": "La2O2Te", "film": "Sb2Te", "fit": 1}, "method": "One abrupt interface between two stoichiometric slabs in vacuum, at 0 K, with the film strained to the substrate. Indices are on the axes of each space group's standard setting. Each crystal was relaxed beforehand in r²SCAN+rVV10 in VASP. The learned potential PET-MAD ranked its faces and endings, and with D3 chose the arrangement, and but for magnetic metals and some other magnets set the film's thinning and inner displacements and each slab's far face, which DFT holds as they are. r²SCAN+rVV10 in our DFT code (PAW, 480 eV, dipole correction) relaxed up to 6 Å on each side of the interface, and the same atoms of each slab alone, for up to three pairs of endings. The values are those of the pair with the highest work of separation less the cost of its two cuts, which is the potential's less what the bare slabs gain in DFT. Band edges are those of the unstrained bulk crystals in HSE06, plus any spin–orbit shift from r²SCAN in VASP, lined up by the atoms' potentials in each slab's middle, and followed to the interface along any field there.", "check_against_measurements": {"summary": "The barriers were compared with published measurements on 249 pairs, whatever face was measured and with a pair's two barriers related by its measured gap, and were 0.45 eV off for electrons and 0.53 for holes (root mean square), with the largest misses on wide gaps. Their differences between two substrates under one metal beat predicting none, though for electrons only narrowly without the gaps of over 5 eV, but those between two metals on one substrate didn't: they were 0.44 eV off against 0.38, though 70% of those measured at 0.2 eV or more had the right sign. The works were compared with those of 62 pairs, mostly from liquid drops on ceramics or glass and then raised by 28% (the median by which the solid metals' calculated surface energies exceed their liquids' measured surface tensions), and were 0.76 J/m² too high on average, most of all on nitrides, SiC and diamond, and their differences were worse than predicting none (1.04 against 0.54 J/m²). The dipole is unchecked. Where two metals' barriers were calculated to differ by 0.65 eV or more, the measured difference was typically a third of that, so a ranking of metals is the calculation's, and may not hold in real contacts. The 25 electron barriers that were calculated at 0.6 eV or less, with 1.5 eV or more for holes, were 0.5 eV too low on average. About a fifth of the library was added after this comparison: most of its magnets, ordered alloys and semimetals, every crystal of over 24 atoms, and those with Pr, Nd or a noble gas. Eleven electron barriers with those metals, seven of them Cr's, were then 0.77 eV off, or 0.43 without Cr on BN, which was 2.2 eV too low. Three more were stopped unfinished.", "properties": {"electron barrier": {"bar": "missed, with an error in a change of substrate of 0.63 eV, against a bar of 0.40 and 1.31 for predicting no change", "least_change_taken_as_resolved": "0.65 eV"}, "hole barrier": {"bar": "missed, with an error in a change of substrate of 0.80 eV, against a bar of 0.40 and 1.71 for predicting no change", "least_change_taken_as_resolved": "0.8 eV"}}, "failed": {"a barrier's change between two metals on one substrate": "an error of 0.44 eV, against a bar of 0.40 and 0.38 for predicting no change", "work of separation": "an error in a change of 1.04 J/m², against a bar of 0.45 and 0.54 for predicting no change"}}, "known_limit": "Against measurements of liquid metals on crystals with a gap, this method's works of separation did worse than predicting no change. They are those of ideal, clean faces, and can be many times the measured ones, above all on diamond, SiC and nitrides. Our DFT code often warns that a k-mesh, which is shifted off Γ, lacks the crystal's symmetry. For 107 bulk crystals with that warning, the HSE06 gaps were within 0.1 eV of VASP's. Its effect on the slabs is untested.", "warnings": ["Nothing tests how far the two crystals would react in time, or whether this interface could be grown. Other faces, endings or oxygen contents can give very different values."], "caution": "Some of these results are doubtful; see the notes after them.", "substrate": {"formula": "La2O2Te", "space_group": "I4/mmm", "lattice_lengths_A": [4.113, 4.113, 13.07], "face": "(102)", "cells_in_the_ending": 1, "outer_planes_before_relaxing": "La, O₂Te at 0.6 Å, La at 1.3 Å, La at 1.7 Å", "on_the_relaxed_bare_face": "each element's outermost atom lies at a depth of 0.0 Å for La, 0.4 Å for O and 0.5 Å for Te", "hse06_gap_eV": 2.62, "r2scan_rvv10_gap_without_spin_orbit_coupling_eV": 2.46, "spin_orbit_coupling_included": true, "bare_ionisation_energy_eV": 3.69, "bare_electron_affinity_eV": 1.07}, "film": {"formula": "Sb2Te", "space_group": "P-3m1", "lattice_lengths_A": [4.316, 4.316, 17.768], "face": "(0001)", "cells_in_the_ending": 1, "outer_planes_before_relaxing": "Sb, Sb at 1.5 Å", "on_the_relaxed_bare_face": "each element's outermost atom lies at a depth of 0.0 Å for Sb and 8.1 Å for Te", "note": "The lattice lengths are the unstrained crystal's, and the bare levels the strained film's.", "bare_work_function_eV": 4.35}, "fit": "4 cells of Sb₂Te(0001) on 1 of La₂O₂Te(102), with [11-20] along [010], in 63.5 Å² and 91 atoms; the film is strained by +3.3% and −4.7% in the plane and +1.4% along its normal", "values": {"electron_barrier_eV": 2.33, "hole_barrier_eV": 0.29, "work_of_separation_J_per_m2": 0.42, "shortest_distance_across_A": 3.51, "interface_dipole_eV": 0.95}, "standard_errors": {"work_of_separation_J_per_m2": 0.01, "electron_barrier_eV": 0.06, "hole_barrier_eV": 0.06, "interface_dipole_eV": 0.01, "shortest_distance_across_A": 0.01}, "definitions": {"electron_barrier_eV": "The substrate's conduction edge less the Fermi level.", "hole_barrier_eV": "The Fermi level less the substrate's valence edge.", "work_of_separation_J_per_m2": "The energy to part the interface into two relaxed slabs, with the film still strained.", "shortest_distance_across_A": "The shortest distance between an atom of the substrate and one of the film.", "interface_dipole_eV": "How far joining raises the film's levels against the substrate's, from where a common vacuum level puts them.", "standard_errors": "Rough allowances for tied endings, a field in a slab, charge in r²SCAN's bands or a semimetal's gap on the k-mesh. They aren't statistical, and leave out the method's own error."}, "search": ["the learned potential PET-MAD, with D3's dispersion, relaxed 32 placings of 2 pairs of endings, and has a work of separation of 0.54 J/m² for this one", "La₂O₂Te ends, before relaxing and in one cell of its face, in La, O₂Te at 0.6 Å, La at 1.3 Å, La at 1.7 Å", "Sb₂Te ends, before relaxing and in one cell of its face, in Sb, Sb at 1.5 Å"], "other_endings": ["in the same DFT with Sb₂Te ending in Te, Sb at 1.7 Å, which ranks 0.02 J/m² behind: electron barrier 2.45 eV, hole barrier 0.17 eV, dipole +0.97 eV and work of separation 0.41 J/m², with a bare work function of 4.49 eV for Sb₂Te and Te–La nearest across (its joined cell's furthest atom, of O, moved 0.35 Å; less sure, for a field in a slab)", "another pair of endings ties with the first, in this ranking or in the potential's alone, so its values could have come first"], "bonding": "shortest distance across 3.51 Å (Sb–La, the film's atom first); contacts within 1.17 times their covalent radii and 0.7 Å of both atoms' shortest: Sb–La 7.9 per nm² at 3.51–3.88 Å", "structure": {"cell_A": [[4.113, 0.0, 0.0], [0.0, 15.443, 0.0], [0.0, 0.0, 50.4]], "symbols": "La O O Te La La O O Te La La O O Te La La O O Te La La O O Te La La O O Te La La O O Te La La O O Te La La O O Te La La O O Te La La O O Te La Te Sb Te Sb Te Sb Sb Sb Sb Te Sb Te Sb Te Sb Sb Sb Sb Te Sb Te Sb Te Sb Sb Sb Sb Te Sb Te Sb Te Sb Sb Sb Sb", "substrate_atoms": 55, "positions_from_the_learned_potential_A": [[2.05, 13.47, 7.17], [0.0, 6.95, 7.75], [4.11, 14.41, 7.55], [0.0, 10.82, 7.62], [2.05, 7.93, 8.27], [4.11, 4.86, 8.85], [2.06, 13.67, 9.38], [2.06, 5.9, 9.41], [2.05, 2.11, 9.35], [4.11, 14.74, 9.92], [2.05, 11.54, 10.51], [0.0, 4.9, 11.15], [4.11, 12.62, 11.11], [4.11, 8.73, 11.09], [2.06, 5.89, 11.81], [4.11, 2.75, 12.21], [2.06, 11.53, 12.84], [2.06, 3.81, 12.84], [2.06, 15.39, 12.84], [0.0, 12.54, 13.48], [2.06, 9.42, 13.95], [0.0, 2.71, 14.58], [0.0, 10.43, 14.58], [0.0, 6.57, 14.58], [2.06, 3.72, 15.22], [4.11, 0.6, 15.69], [2.06, 9.34, 16.33], [2.06, 1.62, 16.33], [2.06, 13.2, 16.33], [0.0, 10.35, 16.96], [2.06, 7.23, 17.43], [0.0, 0.52, 18.07], [0.0, 8.24, 18.07], [0.0, 4.38, 18.07], [2.06, 1.53, 18.7], [4.11, 13.86, 19.17], [2.06, 7.15, 19.81], [2.06, 14.87, 19.81], [2.06, 11.01, 19.81], [4.11, 8.19, 20.46], [2.05, 5.08, 20.92], [0.0, 13.79, 21.52], [4.11, 6.08, 21.54], [4.11, 2.24, 21.54], [2.06, 14.83, 22.15], [0.0, 11.66, 22.72], [2.06, 5.08, 23.3], [2.06, 12.74, 23.22], [2.05, 8.82, 23.3], [4.11, 6.1, 23.91], [2.05, 3.02, 24.43], [0.01, 11.96, 25.0], [0.0, 3.99, 24.92], [4.1, 0.18, 24.91], [2.06, 12.83, 25.52], [0.01, 11.08, 43.23], [2.07, 12.42, 41.55], [0.01, 13.8, 39.56], [0.01, 11.36, 37.62], [2.07, 12.67, 35.91], [0.01, 13.86, 33.3], [0.01, 11.34, 31.79], [2.07, 12.63, 29.61], [0.01, 14.05, 28.1], [2.07, 7.22, 43.23], [0.01, 8.55, 41.55], [2.07, 9.94, 39.56], [2.07, 7.5, 37.62], [0.01, 8.81, 35.91], [2.07, 10.0, 33.3], [2.07, 7.48, 31.76], [0.01, 8.88, 29.41], [2.07, 10.23, 27.91], [0.01, 3.35, 43.23], [2.07, 4.69, 41.55], [0.01, 6.08, 39.56], [0.01, 3.64, 37.62], [2.07, 4.95, 35.91], [0.01, 6.13, 33.3], [0.01, 3.63, 31.76], [2.07, 5.05, 29.32], [0.01, 6.41, 27.8], [2.07, 14.94, 43.23], [0.01, 0.83, 41.55], [2.07, 2.22, 39.56], [2.07, 15.22, 37.62], [0.01, 1.09, 35.91], [2.07, 2.27, 33.3], [2.07, 15.2, 31.77], [0.01, 1.21, 29.43], [2.07, 2.5, 27.87]], "relaxed_positions_A": [[2.05, 13.47, 7.17], [0.0, 6.95, 7.75], [4.11, 14.41, 7.55], [0.0, 10.82, 7.62], [2.05, 7.93, 8.27], [4.11, 4.86, 8.85], [2.06, 13.67, 9.38], [2.06, 5.9, 9.41], [2.05, 2.11, 9.35], [4.11, 14.74, 9.92], [2.05, 11.54, 10.51], [0.0, 4.9, 11.15], [4.11, 12.62, 11.11], [4.11, 8.73, 11.09], [2.06, 5.89, 11.81], [4.11, 2.75, 12.21], [2.06, 11.53, 12.84], [2.06, 3.81, 12.84], [2.06, 15.39, 12.84], [0.0, 12.54, 13.48], [2.06, 9.42, 13.95], [0.0, 2.71, 14.58], [0.0, 10.43, 14.58], [0.0, 6.57, 14.58], [2.06, 3.72, 15.22], [4.11, 0.6, 15.69], [2.06, 9.34, 16.33], [2.06, 1.62, 16.33], [2.06, 13.2, 16.33], [0.0, 10.35, 16.96], [2.06, 7.23, 17.43], [0.0, 0.52, 18.07], [0.0, 8.24, 18.07], [0.0, 4.38, 18.07], [2.06, 1.53, 18.7], [4.11, 13.86, 19.17], [2.06, 7.15, 19.81], [2.06, 14.87, 19.81], [2.06, 11.01, 19.81], [4.11, 8.19, 20.46], [2.06, 5.07, 20.9], [0.0, 13.77, 21.54], [4.11, 6.06, 21.54], [4.11, 2.24, 21.57], [2.06, 14.81, 22.15], [0.0, 11.62, 22.73], [2.06, 5.07, 23.3], [2.06, 12.71, 23.25], [2.06, 8.81, 23.33], [4.11, 6.09, 23.88], [2.06, 3.02, 24.41], [0.0, 11.95, 25.06], [-0.0, 3.99, 24.97], [4.11, 0.18, 24.96], [2.06, 12.83, 25.51], [0.01, 11.0, 43.35], [2.07, 12.34, 41.67], [0.01, 13.72, 39.68], [0.01, 11.28, 37.74], [2.07, 12.59, 36.03], [0.01, 13.78, 33.41], [0.01, 11.26, 31.87], [2.07, 12.64, 29.62], [0.01, 14.09, 28.13], [2.07, 7.14, 43.35], [0.01, 8.48, 41.67], [2.07, 9.86, 39.68], [2.07, 7.42, 37.74], [0.01, 8.73, 36.03], [2.07, 9.92, 33.41], [2.07, 7.4, 31.88], [0.01, 8.86, 29.39], [2.07, 10.2, 27.91], [0.01, 3.28, 43.35], [2.07, 4.62, 41.67], [0.01, 6.0, 39.68], [0.01, 3.56, 37.74], [2.07, 4.87, 36.03], [0.01, 6.06, 33.41], [0.01, 3.54, 31.89], [2.07, 5.07, 29.28], [0.01, 6.4, 27.75], [2.07, 14.86, 43.35], [0.01, 0.75, 41.67], [2.07, 2.14, 39.68], [2.07, 15.14, 37.74], [0.01, 1.01, 36.03], [2.07, 2.19, 33.41], [2.07, 15.11, 31.89], [0.01, 1.24, 29.48], [2.07, 2.45, 27.88]], "largest_force_eV_per_A": 0.027}, "notes_on_the_results": {"warnings": ["The slab of La₂O₂Te carries a field, by which its levels are put 0.13 eV higher at the interface than in its middle. The values are less sure for that.", "Sb₂Te has few states at its Fermi level, which its faces, strain or doping can therefore move, and it's calculated without spin–orbit coupling."]}, "run_times": ["structure search with the learned potential PET-MAD and D3 (91 atoms): 110 s on 16 vCPUs (AMD EPYC).", "r²SCAN+rVV10 potentials and edges of a bulk crystal in our DFT code (5 atoms): 6 s on 16 vCPUs (AMD EPYC).", "HSE06 band edges of a bulk crystal in our DFT code (5 atoms): 17 s on 16 vCPUs (Intel Xeon).", "r²SCAN+rVV10 relaxation of a slab in our DFT code, 5 runs (36 to 91 atoms): 42 to 468 s each on 16 vCPUs (AMD EPYC).", "r²SCAN+rVV10 single point of a slab in our DFT code, 2 runs (91 atoms): 508 to 678 s each on 60 vCPUs (Intel Xeon).", "r²SCAN+rVV10 single point of a slab in our DFT code, 3 runs (36 to 55 atoms): 79 to 224 s each on 16 vCPUs (AMD EPYC)."]}